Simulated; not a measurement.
{"series": "Adsorption of trimethylsilyl compounds, Me3SiX, on hydroxylated monoclinic ZrO₂(-111), with 4.5 bridging OH per nm²", "what_changes": "the group X", "about": "These values are gathered from the members' own records, and the series may have further members that aren't given here. A pair of members is compared in the methods that have both. The methods disagree on it if two put it in opposite orders, each by more than any stated margin, and it's otherwise too close to tell if one is within that margin. Signs are counted likewise. A percentage is null where the mean size is within the margin. Agreement between methods doesn't show that they're right.", "quantities": [{"quantity": "adsorption energy, in eV", "methods_and_checks": ["Plane-wave PAW DFT, with one adsorbate in a periodic slab's cell. A learned potential proposed the poses, r²SCAN+rVV10 relaxed the best, and the other functionals took its lowest structure, which they relaxed again on metals and left as it was elsewhere, so another form may be lower in them. Each value is for the lowest structure found in which the adsorbate stays whole, counted from the clean slab and the free adsorbate, and is negative for binding. A member that reacted in every start, or in effect in its lowest structure, is missing. Reactions weren't searched for and no barrier was calculated, so a member with no remark on a lower product may be only metastable too. Members can also differ in their cell, as each one's coverage shows, and unlike surfaces in their slab's thickness and in how fully they're ended."], "members": [{"member": "SiHMe3", "note": "0.8 per nm²; H bonded to the surface's Zr at 2.26 Å; its class is unchecked against measurements", "r²SCAN+rVV10": -0.7, "rev-vdW-DF2": -0.6, "RPBE-D3": -0.69, "HSE06-D3": -0.87, "ωB97M-V": -0.75}, {"member": "SiMe4", "note": "0.8 per nm²; no bond to the surface; its class is unchecked against measurements", "r²SCAN+rVV10": -0.6, "rev-vdW-DF2": -0.48, "RPBE-D3": -0.62, "HSE06-D3": -0.76, "ωB97M-V": -0.66}, {"member": "SiMe3F", "note": "0.8 per nm²; F bonded to the surface's Zr at 2.38 Å; the search also met a lower product of a reaction, at -1.32 eV in r²SCAN+rVV10; its class is unchecked against measurements", "r²SCAN+rVV10": -0.84, "rev-vdW-DF2": -0.69, "RPBE-D3": -0.68, "HSE06-D3": -0.93, "ωB97M-V": -0.89}, {"member": "SiMe3Cl", "note": "0.8 per nm²; Cl bonded to the surface's Zr at 3.04 Å; the search also met a lower product of a reaction, at -1.93 eV in r²SCAN+rVV10; its class is unchecked against measurements", "r²SCAN+rVV10": -0.68, "rev-vdW-DF2": -0.56, "RPBE-D3": -0.59, "HSE06-D3": -0.83, "ωB97M-V": -0.74}, {"member": "SiMe3(OH)", "note": "0.8 per nm²; O bonded to the surface's Zr at 2.24 Å, hydrogen-bonded, with 1 Zr–O bond of the slab opened; the search also met a lower product of a reaction, at -1.70 eV in r²SCAN+rVV10; its class is unchecked against measurements", "r²SCAN+rVV10": -1.48, "rev-vdW-DF2": -1.28, "RPBE-D3": -1.29, "HSE06-D3": -1.6, "ωB97M-V": -1.46}, {"member": "SiMe3(OMe)", "note": "0.8 per nm²; O bonded to the surface's Zr at 2.38 Å, with 1 Zr–O bond of the slab opened; its class is unchecked against measurements", "r²SCAN+rVV10": -1.06, "rev-vdW-DF2": -0.87, "RPBE-D3": -0.95, "HSE06-D3": -1.21, "ωB97M-V": -1.12}, {"member": "SiMe3(OEt)", "note": "0.8 per nm²; O bonded to the surface's Zr at 2.50 Å, hydrogen-bonded, with 1 Zr–O bond of the slab opened; its class is unchecked against measurements", "r²SCAN+rVV10": -1.07, "rev-vdW-DF2": -0.82, "RPBE-D3": -0.88, "HSE06-D3": -1.12, "ωB97M-V": -1.19}, {"member": "SiMe3(NMe2)", "note": "0.8 per nm²; N bonded to the surface's Zr at 2.65 Å, with 1 Zr–O bond of the slab opened; its class is unchecked against measurements", "r²SCAN+rVV10": -1.12, "rev-vdW-DF2": -0.92, "RPBE-D3": -1.12, "HSE06-D3": -1.32, "ωB97M-V": -1.22}, {"member": "SiMe3(NEt2)", "note": "0.8 per nm²; hydrogen-bonded; its class is unchecked against measurements", "r²SCAN+rVV10": -0.92, "rev-vdW-DF2": -0.77, "RPBE-D3": -0.96, "HSE06-D3": -1.1, "ωB97M-V": -0.95}, {"member": "SiMe3(NC4H8)", "note": "0.8 per nm²; H partly bonded to the surface's Zr at 2.67 Å, hydrogen-bonded; its class is unchecked against measurements", "r²SCAN+rVV10": -1.03, "rev-vdW-DF2": -0.87, "RPBE-D3": -1.04, "HSE06-D3": -1.21, "ωB97M-V": -1.07}, {"member": "SiMe3(NHSiMe3)", "note": "0.8 per nm²; N bonded to the surface's Zr at 2.55 Å, hydrogen-bonded, with 1 Zr–O bond of the slab opened; its class is unchecked against measurements", "r²SCAN+rVV10": -1.14, "rev-vdW-DF2": -0.9, "RPBE-D3": -1.08, "HSE06-D3": -1.42, "ωB97M-V": -1.25}], "agreement": {"margin": 0.05, "all methods": {"on_each_member's_sign": {"agree": 11, "disagree": 0}, "on_each_pair's_order": {"agree": 41, "disagree": 3, "too_close_to_tell": 11}}, "rev-vdW-DF2 against r²SCAN+rVV10": {"on_each_member's_sign": {"agree": 11, "disagree": 0}, "on_each_pair's_order": {"agree": 44, "disagree": 0, "too_close_to_tell": 11}, "mean_difference": 0.171, "mean_absolute_difference_as_percent_of_the_mean_size": 17.7, "mean_absolute_difference_in_changes_between_members_as_percent_of_their_mean_size": 19.9}, "RPBE-D3 against r²SCAN+rVV10": {"on_each_member's_sign": {"agree": 11, "disagree": 0}, "on_each_pair's_order": {"agree": 44, "disagree": 1, "too_close_to_tell": 10}, "mean_difference": 0.0673, "mean_absolute_difference_as_percent_of_the_mean_size": 8.3, "mean_absolute_difference_in_changes_between_members_as_percent_of_their_mean_size": 34.6}, "HSE06-D3 against r²SCAN+rVV10": {"on_each_member's_sign": {"agree": 11, "disagree": 0}, "on_each_pair's_order": {"agree": 48, "disagree": 0, "too_close_to_tell": 7}, "mean_difference": -0.157, "mean_absolute_difference_as_percent_of_the_mean_size": 16.3, "mean_absolute_difference_in_changes_between_members_as_percent_of_their_mean_size": 22.8}, "ωB97M-V against r²SCAN+rVV10": {"on_each_member's_sign": {"agree": 11, "disagree": 0}, "on_each_pair's_order": {"agree": 49, "disagree": 0, "too_close_to_tell": 6}, "mean_difference": -0.06, "mean_absolute_difference_as_percent_of_the_mean_size": 6.6, "mean_absolute_difference_in_changes_between_members_as_percent_of_their_mean_size": 15.2}}}]}